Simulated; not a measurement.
{"material": "amorphous La₃₇Si₃₆Sc₂₇ oxynitride with 31% N", "family": "silicate, aluminate and oxynitride glasses", "design": {"Al": 0, "Mg": 0, "Sr": 0, "La": 37, "Y": 0, "Sc": 27, "Ta": 0, "Ti": 0, "nitrogen": 31}, "nominal_atomic_percent": {"La": 15.07, "Si": 14.67, "Sc": 11.0, "O": 40.89, "N": 18.37}, "method": "One small cell of this glass, which a learned potential quenched from the melt. r²SCAN in the DFT code relaxed the atoms without spin, in a cell whose volume the potential had set, and HSE06 was run on the result. A gap lies between a cell's highest filled and lowest empty levels at Γ, so tail and defect states count. The formation energy is from the elements' crystals and O₂ and N₂ molecules, with no correction. The quench is many orders of magnitude faster than any real melt's, and the glass has no hydrogen or pores, so a deposited film may be denser or lighter. This composition may crystallise, unmix or lose nitrogen when it is really melted.", "check_against_measurements": "None of these values has been checked against measurements.", "atoms_in_the_cell": {"La": 12, "N": 15, "O": 33, "Sc": 9, "Si": 12}, "shows_crystalline_order": false, "formation_energy_ev_per_atom": -2.814, "r2scan_gap_ev": 2.98, "hse06_gap_ev": 3.886, "relaxation": {"converged": true, "steps": 7, "energy_change_ev": -0.201, "largest_force_left_ev_per_angstrom": 0.036}, "structure_from_the_learned_potential": {"cubic_cell_side_angstrom": 10.437, "positions_angstrom": {"La": [[2.203, 5.162, 2.922], [8.567, 9.708, 8.692], [4.274, 4.003, 6.622], [7.898, 3.591, 5.318], [5.424, 6.714, 4.086], [3.697, 0.394, 5.53], [7.505, 3.741, 9.201], [3.28, 9.743, 9.079], [0.398, 2.23, 8.284], [9.253, 2.097, 2.125], [5.015, 6.489, 0.154], [9.686, 7.365, 4.662]], "N": [[2.322, 2.569, 5.094], [5.856, 9.593, 4.353], [1.51, 5.596, 0.292], [5.871, 7.614, 6.31], [6.892, 0.372, 1.853], [0.784, 0.216, 2.023], [7.614, 3.832, 2.691], [2.94, 9.979, 3.419], [7.187, 7.504, 8.814], [0.077, 4.724, 5.142], [9.522, 5.936, 9.381], [7.298, 5.721, 0.556], [6.805, 0.946, 9.329], [4.905, 1.609, 3.49], [4.106, 1.581, 8.242]], "O": [[8.164, 6.09, 6.503], [2.92, 6.728, 8.598], [4.474, 5.442, 2.262], [4.563, 0.454, 0.458], [9.93, 2.109, 4.793], [9.72, 5.444, 1.728], [0.597, 9.581, 4.68], [5.61, 4.357, 4.769], [8.072, 9.214, 6.186], [8.784, 9.265, 3.565], [3.286, 8.31, 0.689], [0.966, 9.317, 9.926], [0.517, 7.179, 6.633], [5.785, 2.709, 0.588], [5.849, 10.345, 6.976], [9.924, 3.481, 0.007], [9.099, 3.565, 7.55], [7.817, 6.597, 3.135], [9.741, 0.862, 10.248], [2.925, 9.164, 6.919], [1.117, 7.898, 2.712], [1.446, 4.545, 8.102], [6.022, 5.278, 7.865], [9.848, 0.52, 7.233], [0.9, 3.162, 2.973], [8.73, 8.168, 0.431], [1.931, 1.249, 10.112], [3.304, 3.128, 1.759], [7.612, 1.306, 4.36], [3.257, 6.12, 5.112], [5.718, 8.008, 1.878], [6.359, 2.6, 7.171], [3.675, 4.394, 9.496]], "Sc": [[2.474, 7.269, 6.609], [9.32, 0.172, 5.219], [3.713, 2.479, 10.288], [7.666, 8.693, 2.114], [10.107, 5.418, 7.22], [5.405, 3.504, 2.674], [2.612, 1.751, 2.996], [1.364, 7.731, 0.695], [4.441, 9.557, 2.087]], "Si": [[0.734, 0.289, 0.346], [6.131, 1.074, 0.471], [6.82, 6.658, 7.364], [6.331, 0.66, 3.561], [10.286, 5.062, 0.192], [8.205, 6.835, 10.001], [5.769, 1.278, 7.966], [6.453, 9.16, 5.912], [1.321, 9.512, 3.212], [2.344, 5.315, 9.232], [0.734, 3.204, 4.693], [8.052, 5.331, 2.066]]}}, "structure_relaxed_by_dft": {"cubic_cell_side_angstrom": 10.437, "positions_angstrom": {"La": [[2.187, 5.131, 2.909], [8.578, 9.699, 8.701], [4.228, 3.954, 6.465], [7.927, 3.599, 5.326], [5.374, 6.757, 4.091], [3.689, 0.347, 5.499], [7.455, 3.76, 9.189], [3.274, 9.742, 9.058], [0.376, 2.265, 8.304], [9.223, 2.048, 2.184], [4.997, 6.481, 0.208], [9.667, 7.322, 4.658]], "N": [[2.345, 2.611, 5.04], [5.926, 9.586, 4.326], [1.488, 5.634, 0.286], [5.923, 7.611, 6.275], [6.846, 0.344, 1.848], [0.798, 0.249, 2.055], [7.64, 3.826, 2.686], [2.966, 9.95, 3.377], [7.184, 7.528, 8.793], [0.062, 4.689, 5.154], [9.477, 5.948, 9.38], [7.275, 5.734, 0.565], [6.775, 0.937, 9.32], [4.941, 1.641, 3.532], [4.09, 1.56, 8.223]], "O": [[8.197, 6.101, 6.509], [2.94, 6.735, 8.621], [4.451, 5.418, 2.264], [4.539, 0.459, 0.464], [9.966, 2.065, 4.769], [9.714, 5.504, 1.737], [0.658, 9.581, 4.706], [5.63, 4.383, 4.714], [8.098, 9.251, 6.21], [8.843, 9.235, 3.561], [3.297, 8.309, 0.688], [0.975, 9.325, 9.969], [0.523, 7.167, 6.635], [5.768, 2.698, 0.585], [5.828, 10.325, 6.963], [9.899, 3.511, 0.02], [9.083, 3.573, 7.585], [7.798, 6.601, 3.15], [9.762, 0.872, 10.267], [2.955, 9.126, 6.915], [1.123, 7.897, 2.709], [1.448, 4.577, 8.101], [6.051, 5.26, 7.82], [9.868, 0.537, 7.241], [0.887, 3.161, 2.966], [8.676, 8.192, 0.447], [1.928, 1.272, 10.124], [3.31, 3.103, 1.759], [7.671, 1.299, 4.307], [3.243, 6.079, 5.156], [5.695, 7.995, 1.898], [6.349, 2.55, 7.106], [3.654, 4.398, 9.544]], "Sc": [[2.465, 7.241, 6.637], [9.368, 0.153, 5.228], [3.706, 2.487, 10.285], [7.652, 8.693, 2.159], [10.081, 5.446, 7.25], [5.421, 3.506, 2.689], [2.588, 1.752, 2.98], [1.38, 7.753, 0.713], [4.471, 9.568, 2.066]], "Si": [[0.75, 0.306, 0.378], [6.11, 1.062, 0.464], [6.834, 6.658, 7.352], [6.343, 0.671, 3.566], [10.26, 5.095, 0.204], [8.171, 6.86, 10.006], [5.749, 1.262, 7.943], [6.485, 9.159, 5.903], [1.343, 9.508, 3.219], [2.341, 5.33, 9.242], [0.735, 3.198, 4.686], [8.042, 5.346, 2.072]]}}, "run_times": ["a learned potential's quench at 7 K/ps in LAMMPS, 4 melts to a run, 4 runs (400 atoms): 3,536 to 3,574 s each on 4 vCPUs (AMD EPYC).", "a learned potential's quench of 6 small cells in LAMMPS (81 atoms): 215 s on 4 vCPUs (AMD EPYC).", "r²SCAN relaxation, 6 runs (76 to 81 atoms): 52 to 103 s each on 16 vCPUs (AMD EPYC, Intel Xeon).", "r²SCAN single point, 6 runs (76 to 81 atoms): 6 to 14 s each on 16 vCPUs (AMD EPYC).", "HSE06 single point, 6 runs (76 to 81 atoms): 17 to 33 s each on 16 vCPUs (AMD EPYC, Intel Xeon)."]}